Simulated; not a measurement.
{"material": "I4₁/a SrMoO₄(001) on C2/m As₂Te₃(001)", "family": "junctions of semiconductors and insulators", "design": {"substrate": "As2Te3", "film": "SrMoO4", "fit": 1}, "method": "One abrupt interface between two stoichiometric slabs in vacuum, at 0 K, with the film strained to the substrate. Indices are on the axes of each space group's standard setting. Each crystal was relaxed beforehand in r²SCAN+rVV10 in VASP. The learned potential PET-MAD ranked its faces and endings, and with D3 chose the arrangement, and but for magnetic metals and some other magnets set the film's thinning and inner displacements and each slab's far face, which DFT holds as they are. r²SCAN+rVV10 in our DFT code (PAW, 480 eV, dipole correction) relaxed up to 6 Å on each side of the interface, and the same atoms of each slab alone, for up to three pairs of endings. The values are those of the pair with the highest work of separation less the cost of its two cuts, which is the potential's less what the bare slabs gain in DFT. Band edges are those of the unstrained bulk crystals in HSE06, plus any spin–orbit shift from r²SCAN in VASP, lined up by the atoms' potentials in each slab's middle, and followed to the interface along any field there.", "check_against_measurements": {"summary": "The valence offsets were compared with published measurements on 103 pairs, whatever face was measured, and the conduction offsets on 40, many of them derived from measured gaps. They were 0.91 and 0.93 eV off (root mean square). Half of the valence offsets were within 0.38 eV, but 19 missed by over 1 eV, and the worst by 3.9 eV. Sorted afterwards, those with a face that is said to be made neutral by a partly filled plane, or with a warning of a field, did no better than predicting no change, and those with a gap of over 6 eV were about 1.2 eV off. The work and the dipole are unchecked. About a fifth of the library was added after this comparison: most of its magnets, ordered alloys and semimetals, every crystal of over 24 atoms, and those with Pr, Nd or a noble gas.", "properties": {"valence offset": {"bar": "missed, with a mean error in a change of 0.92 eV, against a bar of 0.35 and 1.76 for predicting no change", "least_change_taken_as_resolved": "0.95 eV"}, "conduction offset": {"bar": "missed, with a mean error in a change of 0.70 eV, against a bar of 0.35 and 1.42 for predicting no change", "least_change_taken_as_resolved": "0.95 eV"}}}, "known_limit": "Our DFT code often warns that a k-mesh, which is shifted off Γ, lacks the crystal's symmetry. For 107 bulk crystals with that warning, the HSE06 gaps were within 0.1 eV of VASP's. Its effect on the slabs is untested.", "warnings": ["Spin–orbit coupling may close or invert As₂Te₃'s gap, which these edges don't allow for, so they may be out by a few tenths of an eV.", "Nothing tests how far the two crystals would react in time, or whether this interface could be grown. Other faces, endings or oxygen contents can give very different values."], "substrate": {"formula": "As2Te3", "space_group": "C2/m", "lattice_lengths_A": [14.653, 4.022, 10.022], "face": "(001)", "cells_in_the_ending": 1, "outer_planes_before_relaxing": "As, Te at 1.0 Å, Te at 1.5 Å, As at 3.0 Å", "on_the_relaxed_bare_face": "each element's outermost atom lies at a depth of 0.0 Å for As and 0.8 Å for Te", "hse06_gap_eV": 0.67, "r2scan_rvv10_gap_without_spin_orbit_coupling_eV": 0.57, "spin_orbit_coupling_included": true, "bare_ionisation_energy_eV": 4.89, "bare_electron_affinity_eV": 4.22}, "film": {"formula": "SrMoO4", "space_group": "I4_1/a", "lattice_lengths_A": [5.392, 5.392, 11.893], "face": "(001)", "cells_in_the_ending": 1, "outer_planes_before_relaxing": "O₂, SrMo at 1.0 Å, O₂ at 2.0 Å, O₂ at 3.0 Å", "on_the_relaxed_bare_face": "each element's outermost atom lies at a depth of 0.0 Å for O, 1.0 Å for Sr and 1.0 Å for Mo", "note": "The lattice lengths are the unstrained crystal's, and the bare levels the strained film's.", "hse06_gap_eV": 5.18, "r2scan_rvv10_gap_without_spin_orbit_coupling_eV": 4.1, "spin_orbit_coupling_included": true, "bare_ionisation_energy_eV": 8.26, "bare_electron_affinity_eV": 3.08}, "fit": "3 cells of SrMoO₄(001) on 3 of As₂Te₃(001), with [110] along [1-10], in 88.4 Å² and 216 atoms; the film is strained by +3.6% and −2.1% in the plane and −0.2% along its normal", "values": {"valence_offset_eV": -3.29, "conduction_offset_eV": 1.23, "work_of_separation_J_per_m2": 0.29, "shortest_distance_across_A": 2.9, "interface_dipole_eV": 0.08, "alignment": "straddling (type I), with the lower conduction edge in As₂Te₃ and the higher valence edge in As₂Te₃"}, "standard_errors": {}, "definitions": {"valence_offset_eV": "The film's valence edge less the substrate's.", "conduction_offset_eV": "The film's conduction edge less the substrate's.", "work_of_separation_J_per_m2": "The energy to part the interface into two relaxed slabs, with the film still strained.", "shortest_distance_across_A": "The shortest distance between an atom of the substrate and one of the film.", "interface_dipole_eV": "How far joining raises the film's levels against the substrate's, from where a common vacuum level puts them."}, "search": ["the learned potential PET-MAD, with D3's dispersion, relaxed 32 placings, and has a work of separation of 0.32 J/m² for this one", "As₂Te₃ ends, before relaxing and in one cell of its face, in As, Te at 1.0 Å, Te at 1.5 Å, As at 3.0 Å", "SrMoO₄ ends, before relaxing and in one cell of its face, in O₂, SrMo at 1.0 Å, O₂ at 2.0 Å, O₂ at 3.0 Å"], "other_endings": [], "bonding": "shortest distance across 2.90 Å (O–As, the film's atom first); contacts within 1.17 times their covalent radii and 0.7 Å of both atoms' shortest: none", "structure": {"cell_A": [[2.011, 7.327, 0.0], [-12.065, 0.0, 0.0], [0.0, 0.0, 64.0]], "symbols": "As Te Te As Te Te As Te Te As As Te Te As Te Te As Te Te As As Te Te As Te Te As Te Te As As Te Te As Te Te As Te Te As As Te Te As Te Te As Te Te As As Te Te As Te Te As Te Te As As Te Te As Te Te As Te Te As As Te Te As Te Te As Te Te As As Te Te As Te Te As Te Te As O O Sr Mo O O O O Sr Mo O O O O Sr Mo O O O O Sr Mo O O O O Sr Mo O O O O Sr Mo O O O O Sr Mo O O O O Sr Mo O O O O Sr Mo O O O O Sr Mo O O O O Sr Mo O O O O Sr Mo O O O O Sr Mo O O O O Sr Mo O O O O Sr Mo O O O O Sr Mo O O O O Sr Mo O O O O Sr Mo O O O O Sr Mo O O O O Sr Mo O O O O Sr Mo O O", "substrate_atoms": 90, "positions_from_the_learned_potential_A": [[-6.02, 6.98, 6.92], [-8.04, 2.1, 7.77], [-8.03, 5.91, 8.36], [-6.04, 1.3, 9.74], [-6.03, 3.81, 10.84], [-8.04, 0.3, 11.49], [-8.04, 2.82, 12.59], [-8.04, 5.44, 14.05], [-6.03, 1.92, 14.52], [-6.03, 4.35, 15.55], [-8.04, 0.54, 16.8], [-8.04, 2.98, 17.83], [-8.04, 6.78, 18.3], [-6.03, 2.07, 19.76], [-6.03, 4.61, 20.84], [-8.04, 1.1, 21.49], [-8.04, 3.63, 22.58], [-8.04, 6.25, 24.04], [-6.03, 2.73, 24.51], [-6.03, 5.16, 25.54], [-8.04, 1.35, 26.79], [-8.04, 3.79, 27.82], [-6.03, 0.26, 28.29], [-6.03, 2.88, 29.75], [-6.0, 5.39, 30.86], [-8.04, 1.86, 31.45], [-8.05, 4.37, 32.56], [-8.04, 7.06, 33.83], [-6.08, 3.55, 34.49], [-6.11, 5.98, 35.37], [-2.0, 6.98, 6.92], [-4.02, 2.1, 7.77], [-4.01, 5.91, 8.36], [-2.01, 1.3, 9.74], [-2.01, 3.81, 10.84], [-4.02, 0.3, 11.49], [-4.02, 2.82, 12.59], [-4.02, 5.44, 14.05], [-2.01, 1.92, 14.52], [-2.01, 4.35, 15.55], [-4.02, 0.54, 16.8], [-4.02, 2.98, 17.83], [-4.02, 6.78, 18.3], [-2.01, 2.07, 19.76], [-2.01, 4.61, 20.84], [-4.02, 1.1, 21.49], [-4.02, 3.63, 22.58], [-4.02, 6.25, 24.04], [-2.01, 2.73, 24.51], [-2.01, 5.16, 25.54], [-4.02, 1.35, 26.79], [-4.02, 3.79, 27.82], [-2.01, 0.26, 28.29], [-2.01, 2.88, 29.75], [-2.04, 5.42, 30.84], [-4.01, 1.9, 31.52], [-4.02, 4.41, 32.61], [-4.04, 7.13, 34.06], [-1.98, 3.66, 34.72], [-1.98, 6.15, 35.48], [-10.04, 6.98, 6.92], [0.0, 2.1, 7.77], [0.01, 5.91, 8.36], [-10.06, 1.3, 9.74], [-10.05, 3.81, 10.84], [-0.0, 0.3, 11.49], [-0.0, 2.82, 12.59], [-0.0, 5.44, 14.05], [-10.05, 1.92, 14.52], [-10.05, 4.35, 15.55], [-0.0, 0.54, 16.8], [-0.0, 2.98, 17.83], [0.0, 6.78, 18.3], [-10.05, 2.07, 19.76], [-10.05, 4.61, 20.84], [-0.0, 1.1, 21.49], [-0.0, 3.63, 22.58], [-0.0, 6.25, 24.04], [-10.05, 2.73, 24.51], [-10.05, 5.16, 25.54], [-0.0, 1.35, 26.79], [-0.0, 3.79, 27.82], [-10.05, 0.26, 28.29], [-10.05, 2.88, 29.75], [-10.08, 5.4, 30.82], [-0.01, 1.92, 31.49], [0.02, 4.42, 32.63], [0.06, 7.14, 34.04], [-10.07, 3.56, 34.5], [-9.95, 6.01, 35.37], [-9.47, 5.75, 57.07], [-3.92, 0.46, 57.08], [0.34, 6.77, 56.12], [-0.66, 3.11, 56.09], [-0.79, 1.56, 55.17], [-0.53, 4.65, 55.17], [-10.29, 5.84, 54.19], [-3.09, 0.38, 54.19], [-11.38, 0.66, 53.21], [-3.0, 1.89, 53.25], [-1.54, 1.8, 52.25], [0.23, 4.41, 52.25], [-1.11, 6.83, 51.21], [1.81, 6.7, 51.21], [-0.65, 3.1, 50.24], [0.35, 6.77, 50.21], [0.29, 5.27, 49.24], [-1.59, 0.94, 49.24], [-1.93, 7.04, 48.28], [-9.43, 6.5, 48.28], [-3.0, 1.88, 47.27], [-11.38, 0.66, 47.31], [-0.53, 5.48, 46.31], [-0.77, 0.73, 46.31], [-9.49, 5.61, 45.28], [-3.89, 0.6, 45.28], [0.35, 6.77, 44.31], [-0.65, 3.1, 44.28], [-0.72, 1.61, 43.31], [-0.59, 4.6, 43.31], [-10.31, 5.81, 42.3], [-3.07, 0.4, 42.32], [-11.38, 0.68, 41.36], [-3.0, 1.88, 41.34], [-1.52, 1.75, 40.37], [0.21, 4.46, 40.35], [-1.19, 6.91, 39.36], [-10.18, 6.63, 39.34], [-0.67, 3.08, 38.4], [0.34, 6.75, 38.45], [0.16, 5.3, 37.44], [-1.54, 0.84, 37.43], [-6.79, 0.87, 57.07], [0.77, 2.9, 57.08], [-9.04, 1.89, 56.12], [-8.03, 5.55, 56.09], [-8.16, 4.0, 55.17], [-7.9, 7.1, 55.17], [-7.61, 0.95, 54.19], [-10.47, 2.82, 54.19], [-6.69, 3.11, 53.21], [-10.37, 4.33, 53.25], [-8.91, 4.25, 52.25], [-7.14, 6.85, 52.25], [-10.49, 1.95, 51.21], [-7.57, 1.82, 51.21], [-8.03, 5.55, 50.24], [-9.03, 1.88, 50.21], [-9.1, 0.39, 49.24], [-8.97, 3.38, 49.24], [-11.31, 2.16, 48.28], [-6.75, 1.61, 48.28], [-10.37, 4.33, 47.27], [-6.69, 3.11, 47.31], [-9.92, 0.6, 46.31], [-8.14, 3.17, 46.31], [-6.81, 0.73, 45.28], [0.81, 3.04, 45.28], [-9.03, 1.88, 44.31], [-8.03, 5.55, 44.28], [-8.09, 4.05, 43.31], [-7.96, 7.04, 43.31], [-7.61, 0.93, 42.34], [-10.44, 2.86, 42.31], [-6.69, 3.11, 41.36], [-10.37, 4.33, 41.33], [-8.88, 4.22, 40.37], [-7.16, 6.91, 40.4], [-10.57, 2.09, 39.36], [-7.48, 1.75, 39.33], [-8.0, 5.63, 38.46], [-9.02, 1.98, 38.45], [-9.22, 0.58, 37.41], [-8.84, 3.44, 37.49], [-2.09, 3.31, 57.07], [-6.6, 5.35, 57.08], [-4.35, 4.33, 56.12], [-5.35, 0.66, 56.09], [-3.47, 6.45, 55.17], [-5.22, 2.21, 55.17], [-2.92, 3.39, 54.19], [-5.77, 5.26, 54.19], [-2.0, 5.55, 53.21], [-5.68, 6.77, 53.25], [-4.22, 6.69, 52.25], [-4.46, 1.97, 52.25], [-5.8, 4.39, 51.21], [-2.88, 4.26, 51.21], [-5.35, 0.66, 50.24], [-4.34, 4.33, 50.21], [-4.41, 2.83, 49.24], [-4.28, 5.82, 49.24], [-6.62, 4.6, 48.28], [-2.06, 4.05, 48.28], [-5.68, 6.77, 47.27], [-1.99, 5.55, 47.31], [-5.23, 3.04, 46.31], [-3.45, 5.62, 46.31], [-2.11, 3.17, 45.28], [-6.57, 5.48, 45.28], [-4.34, 4.33, 44.31], [-5.35, 0.66, 44.28], [-3.4, 6.5, 43.31], [-5.28, 2.16, 43.31], [-2.93, 3.36, 42.32], [-5.75, 5.28, 42.33], [-1.99, 5.53, 41.36], [-5.67, 6.77, 41.37], [-4.19, 6.64, 40.39], [-4.49, 2.0, 40.37], [-5.87, 4.47, 39.35], [-2.79, 4.14, 39.35], [-5.36, 0.62, 38.45], [-4.34, 4.26, 38.45], [-4.5, 2.81, 37.48], [-4.16, 5.69, 37.43]], "relaxed_positions_A": [[-6.02, 6.98, 6.92], [-8.04, 2.1, 7.77], [-8.03, 5.91, 8.36], [-6.04, 1.3, 9.74], [-6.03, 3.81, 10.84], [-8.04, 0.3, 11.49], [-8.04, 2.82, 12.59], [-8.04, 5.44, 14.05], [-6.03, 1.92, 14.52], [-6.03, 4.35, 15.55], [-8.04, 0.54, 16.8], [-8.04, 2.98, 17.83], [-8.04, 6.78, 18.3], [-6.03, 2.07, 19.76], [-6.03, 4.61, 20.84], [-8.04, 1.1, 21.49], [-8.04, 3.63, 22.58], [-8.04, 6.25, 24.04], [-6.03, 2.73, 24.51], [-6.03, 5.16, 25.54], [-8.04, 1.35, 26.79], [-8.04, 3.79, 27.82], [-6.03, 0.26, 28.29], [-6.03, 2.88, 29.75], [-6.01, 5.38, 30.89], [-8.04, 1.85, 31.43], [-8.03, 4.31, 32.59], [-8.03, 7.03, 33.76], [-6.06, 3.52, 34.52], [-6.09, 5.99, 35.32], [-2.0, 6.98, 6.92], [-4.02, 2.1, 7.77], [-4.01, 5.91, 8.36], [-2.01, 1.3, 9.74], [-2.01, 3.81, 10.84], [-4.02, 0.3, 11.49], [-4.02, 2.82, 12.59], [-4.02, 5.44, 14.05], [-2.01, 1.92, 14.52], [-2.01, 4.35, 15.55], [-4.02, 0.54, 16.8], [-4.02, 2.98, 17.83], [-4.02, 6.78, 18.3], [-2.01, 2.07, 19.76], [-2.01, 4.61, 20.84], [-4.02, 1.1, 21.49], [-4.02, 3.63, 22.58], [-4.02, 6.25, 24.04], [-2.01, 2.73, 24.51], [-2.01, 5.16, 25.54], [-4.02, 1.35, 26.79], [-4.02, 3.79, 27.82], [-2.01, 0.26, 28.29], [-2.01, 2.88, 29.75], [-2.04, 5.39, 30.89], [-4.0, 1.88, 31.48], [-4.03, 4.36, 32.6], [-4.03, 7.08, 33.95], [-1.98, 3.62, 34.72], [-1.97, 6.12, 35.42], [-10.04, 6.98, 6.92], [0.0, 2.1, 7.77], [0.01, 5.91, 8.36], [-10.06, 1.3, 9.74], [-10.05, 3.81, 10.84], [-0.0, 0.3, 11.49], [0.0, 2.82, 12.59], [0.0, 5.44, 14.05], [-10.05, 1.92, 14.52], [-10.05, 4.35, 15.55], [0.0, 0.54, 16.8], [0.0, 2.98, 17.83], [0.0, 6.78, 18.3], [-10.05, 2.07, 19.76], [-10.05, 4.61, 20.84], [0.0, 1.1, 21.49], [0.0, 3.63, 22.58], [0.0, 6.25, 24.04], [-10.05, 2.73, 24.51], [-10.05, 5.16, 25.54], [0.0, 1.35, 26.79], [0.0, 3.79, 27.82], [-10.05, 0.26, 28.29], [-10.05, 2.88, 29.75], [-10.08, 5.39, 30.88], [0.0, 1.89, 31.47], [0.04, 4.36, 32.64], [0.06, 7.09, 33.92], [-10.06, 3.53, 34.5], [-9.96, 6.01, 35.32], [-9.46, 5.76, 57.05], [-3.92, 0.47, 57.05], [0.35, 6.78, 56.1], [-0.66, 3.11, 56.07], [-0.79, 1.57, 55.15], [-0.52, 4.66, 55.15], [-10.28, 5.84, 54.17], [-3.09, 0.38, 54.17], [-11.38, 0.67, 53.19], [-3.0, 1.89, 53.22], [-1.54, 1.81, 52.23], [0.24, 4.42, 52.22], [-1.1, 6.84, 51.19], [1.81, 6.71, 51.19], [-0.65, 3.11, 50.22], [0.35, 6.77, 50.19], [0.29, 5.28, 49.22], [-1.59, 0.94, 49.22], [-1.93, 7.05, 48.26], [-9.43, 6.5, 48.25], [-2.99, 1.89, 47.25], [-11.37, 0.67, 47.29], [-0.53, 5.49, 46.29], [-0.77, 0.74, 46.28], [-9.48, 5.62, 45.26], [-3.88, 0.6, 45.26], [0.36, 6.77, 44.29], [-0.65, 3.11, 44.26], [-0.72, 1.62, 43.29], [-0.59, 4.61, 43.29], [-10.3, 5.8, 42.31], [-3.07, 0.41, 42.32], [-11.38, 0.68, 41.33], [-3.0, 1.89, 41.33], [-1.51, 1.76, 40.36], [0.21, 4.46, 40.35], [-1.19, 6.93, 39.38], [-10.18, 6.62, 39.37], [-0.67, 3.08, 38.37], [0.34, 6.75, 38.46], [0.16, 5.31, 37.46], [-1.52, 0.84, 37.45], [-6.78, 0.87, 57.05], [0.78, 2.91, 57.05], [-9.04, 1.89, 56.1], [-8.03, 5.55, 56.07], [-8.16, 4.01, 55.15], [-7.9, 7.1, 55.15], [-7.6, 0.96, 54.17], [-10.46, 2.83, 54.17], [-6.68, 3.11, 53.19], [-10.37, 4.33, 53.22], [-8.91, 4.25, 52.23], [-7.14, 6.86, 52.22], [-10.49, 1.95, 51.19], [-7.57, 1.82, 51.19], [-8.02, 5.55, 50.22], [-9.03, 1.89, 50.19], [-9.09, 0.4, 49.22], [-8.96, 3.38, 49.22], [-11.31, 2.16, 48.26], [-6.75, 1.62, 48.25], [-10.37, 4.33, 47.25], [-6.68, 3.11, 47.29], [-9.91, 0.6, 46.29], [-8.14, 3.18, 46.28], [-6.8, 0.73, 45.26], [0.81, 3.04, 45.26], [-9.03, 1.89, 44.29], [-8.02, 5.55, 44.26], [-8.09, 4.06, 43.29], [-7.96, 7.05, 43.29], [-7.61, 0.92, 42.33], [-10.45, 2.86, 42.31], [-6.68, 3.11, 41.33], [-10.37, 4.33, 41.32], [-8.87, 4.22, 40.36], [-7.16, 6.9, 40.38], [-10.57, 2.09, 39.39], [-7.48, 1.73, 39.37], [-8.01, 5.62, 38.42], [-9.02, 1.96, 38.47], [-9.23, 0.57, 37.44], [-8.83, 3.41, 37.51], [-2.09, 3.32, 57.05], [-6.6, 5.35, 57.05], [-4.34, 4.33, 56.1], [-5.35, 0.67, 56.07], [-3.47, 6.45, 55.15], [-5.22, 2.22, 55.15], [-2.91, 3.4, 54.17], [-5.77, 5.27, 54.17], [-1.99, 5.55, 53.19], [-5.68, 6.78, 53.22], [-4.22, 6.69, 52.23], [-4.46, 1.97, 52.22], [-5.8, 4.4, 51.19], [-2.88, 4.26, 51.19], [-5.34, 0.67, 50.22], [-4.34, 4.33, 50.19], [-4.4, 2.84, 49.22], [-4.27, 5.83, 49.22], [-6.62, 4.6, 48.26], [-2.06, 4.06, 48.25], [-5.68, 6.77, 47.25], [-1.99, 5.55, 47.29], [-5.22, 3.05, 46.29], [-3.45, 5.62, 46.28], [-2.11, 3.18, 45.26], [-6.56, 5.48, 45.26], [-4.34, 4.33, 44.29], [-5.34, 0.67, 44.26], [-3.4, 6.5, 43.29], [-5.28, 2.16, 43.29], [-2.92, 3.36, 42.32], [-5.75, 5.3, 42.32], [-1.99, 5.54, 41.34], [-5.67, 6.78, 41.35], [-4.19, 6.65, 40.37], [-4.49, 2.0, 40.36], [-5.87, 4.48, 39.37], [-2.79, 4.14, 39.39], [-5.34, 0.64, 38.4], [-4.33, 4.28, 38.47], [-4.48, 2.84, 37.49], [-4.15, 5.7, 37.45]], "largest_force_eV_per_A": 0.072}, "run_times": ["structure search with the learned potential PET-MAD and D3 (216 atoms): 641 s on 16 vCPUs (AMD EPYC).", "r²SCAN+rVV10 potentials and edges of a bulk crystal in our DFT code, 2 runs (10 to 12 atoms): 6 to 10 s each on 16 vCPUs (AMD EPYC, Intel Xeon).", "HSE06 band edges of a bulk crystal in our DFT code, 2 runs (10 to 12 atoms): 11 to 19 s each on 16 vCPUs (AMD EPYC).", "r²SCAN+rVV10 relaxation of a slab in our DFT code, 3 runs (90 to 216 atoms): 109 to 982 s each on 16 vCPUs (AMD EPYC, Intel Xeon).", "r²SCAN+rVV10 single point of a slab in our DFT code, 3 runs (90 to 216 atoms): 52 to 585 s each on 16 vCPUs (AMD EPYC, Intel Xeon)."]}